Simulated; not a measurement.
{"formula": "PaS3", "space_group": "P2_1/m", "property": "magnetic ground state among collinear orders", "method": {"name": "r²SCAN+rVV10", "program": "dft", "known_error": "On compounds of Ce, Yb and the actinides in our tests, it told rightly whether a magnet has a net moment or is an antiferromagnet in 29 of 41, and gave moments to 30 of 43 that have no magnetic order. Its competing phases and elements may have used any of our builds. Put on one zero, their energies agreed within 0.13 meV per atom in nine of ten, but about one magnetic run in fifty ended in another state."}, "notes": ["The values leave out spin–orbit coupling.", "Few compounds of Pa have been made, so a missing competing phase is likelier than usual.", "The gap in r²SCAN+rVV10 is typically 20 to 30% too narrow, by our tests."], "structure": {"cell": {"a": 9.519, "b": 3.891, "c": 10.166, "beta": 104.17}, "sites": [["Pa", "2e", 0.0596, 0.25, 0.3197], ["Pa", "2e", 0.3699, 0.25, 0.8159], ["S", "2e", 0.113, 0.25, 0.6054], ["S", "2e", 0.4291, 0.25, 0.1025], ["S", "2e", 0.5973, 0.25, 0.3771], ["S", "2e", 0.7258, 0.25, 0.5806], ["S", "2e", 0.7975, 0.25, 0.1242], ["S", "2e", 0.9011, 0.25, 0.839]], "relaxed_in": "r²SCAN+rVV10", "starting_structure": "a guess, made by putting other elements into another crystal's structure, and relaxing or resizing it with learned potentials"}, "values": {"magnetic_order": "none", "kind_of_order_is_decided_in_this_method": true, "net_moment_μB_per_formula_unit": 0.0}, "ground_state": {"method": "r²SCAN+rVV10", "program": "dft", "energy_above_hull_meV_per_atom": 0}, "notes_on_the_results": {"notes": ["No moments survive from a start with parallel spins."]}}